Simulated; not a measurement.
{"material": "R-3c CaCO₃(0001) on F-43m BAs(110)", "family": "junctions of semiconductors and insulators", "design": {"substrate": "BAs", "film": "CaCO3", "fit": 1}, "method": "One abrupt interface between two stoichiometric slabs in vacuum, at 0 K, with the film strained to the substrate. Indices are on the axes of each space group's standard setting. Each crystal was relaxed beforehand in r²SCAN+rVV10 in VASP. The learned potential PET-MAD ranked its faces and endings, and with D3 chose the arrangement, and but for magnetic metals and some other magnets set the film's thinning and inner displacements and each slab's far face, which DFT holds as they are. r²SCAN+rVV10 in our DFT code (PAW, 480 eV, dipole correction) relaxed up to 6 Å on each side of the interface, and the same atoms of each slab alone, for up to three pairs of endings. The values are those of the pair with the highest work of separation less the cost of its two cuts, which is the potential's less what the bare slabs gain in DFT. Band edges are those of the unstrained bulk crystals in HSE06, plus any spin–orbit shift from r²SCAN in VASP, lined up by the atoms' potentials in each slab's middle, and followed to the interface along any field there.", "check_against_measurements": {"summary": "The valence offsets were compared with published measurements on 103 pairs, whatever face was measured, and the conduction offsets on 40, many of them derived from measured gaps. They were 0.91 and 0.93 eV off (root mean square). Half of the valence offsets were within 0.38 eV, but 19 missed by over 1 eV, and the worst by 3.9 eV. Sorted afterwards, those with a face that is said to be made neutral by a partly filled plane, or with a warning of a field, did no better than predicting no change, and those with a gap of over 6 eV were about 1.2 eV off. The work and the dipole are unchecked. About a fifth of the library was added after this comparison: most of its magnets, ordered alloys and semimetals, every crystal of over 24 atoms, and those with Pr, Nd or a noble gas.", "properties": {"valence offset": {"bar": "missed, with a mean error in a change of 0.92 eV, against a bar of 0.35 and 1.76 for predicting no change", "least_change_taken_as_resolved": "0.95 eV"}, "conduction offset": {"bar": "missed, with a mean error in a change of 0.70 eV, against a bar of 0.35 and 1.42 for predicting no change", "least_change_taken_as_resolved": "0.95 eV"}}}, "known_limit": "Our DFT code often warns that a k-mesh, which is shifted off Γ, lacks the crystal's symmetry. For 107 bulk crystals with that warning, the HSE06 gaps were within 0.1 eV of VASP's. Its effect on the slabs is untested.", "warnings": ["Nothing tests how far the two crystals would react in time, or whether this interface could be grown. Other faces, endings or oxygen contents can give very different values."], "caution": "Some of these results are doubtful; see the notes after them.", "substrate": {"formula": "BAs", "space_group": "F-43m", "lattice_lengths_A": [4.78, 4.78, 4.78], "face": "(110)", "cells_in_the_ending": 1, "outer_planes_before_relaxing": "BAs, BAs at 1.7 Å", "on_the_relaxed_bare_face": "each element's outermost atom lies at a depth of 0.0 Å for As and 0.5 Å for B", "hse06_gap_eV": 1.75, "r2scan_rvv10_gap_without_spin_orbit_coupling_eV": 1.34, "spin_orbit_coupling_included": true, "bare_ionisation_energy_eV": 5.45, "bare_electron_affinity_eV": 3.69}, "film": {"formula": "CaCO3", "space_group": "R-3c", "lattice_lengths_A": [5.006, 5.006, 16.782], "face": "(0001)", "cells_in_the_ending": 2, "outer_planes_before_relaxing": "CO₃, Ca₂ at 1.4 Å, C₂O₆ at 2.8 Å", "on_the_relaxed_bare_face": "each element's outermost atom lies at a depth of 0.0 Å for O, 0.1 Å for C and 1.0 Å for Ca", "note": "The lattice lengths are the unstrained crystal's, and the bare levels the strained film's.", "hse06_gap_eV": 7.13, "r2scan_rvv10_gap_without_spin_orbit_coupling_eV": 5.76, "spin_orbit_coupling_included": false, "bare_ionisation_energy_eV": 7.02, "bare_electron_affinity_eV": -0.12}, "fit": "4 cells of CaCO₃(0001) on 5 of BAs(110), with [11-20] along [001], in 80.8 Å² and 280 atoms; the film is strained by −2.5% and −4.5% in the plane and +4.6% along its normal", "values": {"valence_offset_eV": -3.23, "conduction_offset_eV": 2.14, "work_of_separation_J_per_m2": 0.92, "shortest_distance_across_A": 1.5, "interface_dipole_eV": -1.66, "alignment": "straddling (type I), with the lower conduction edge in BAs and the higher valence edge in BAs"}, "standard_errors": {}, "definitions": {"valence_offset_eV": "The film's valence edge less the substrate's.", "conduction_offset_eV": "The film's conduction edge less the substrate's.", "work_of_separation_J_per_m2": "The energy to part the interface into two relaxed slabs, with the film still strained.", "shortest_distance_across_A": "The shortest distance between an atom of the substrate and one of the film.", "interface_dipole_eV": "How far joining raises the film's levels against the substrate's, from where a common vacuum level puts them."}, "search": ["the learned potential PET-MAD, with D3's dispersion, relaxed 32 placings of 2 pairs of endings, and has a work of separation of 0.97 J/m² for this one", "BAs ends, before relaxing and in one cell of its face, in BAs, BAs at 1.7 Å", "CaCO₃(0001) is made neutral by a partly filled outer plane, and ends, before relaxing and in 2 cells of its face, in CO₃, Ca₂ at 1.4 Å, C₂O₆ at 2.8 Å"], "other_endings": ["in the same DFT with CaCO₃ ending in Ca, C₂O₆ at 1.4 Å, Ca₂ at 2.8 Å, which ranks 0.84 J/m² behind: valence offset −0.15 eV, conduction offset +5.23 eV, dipole −0.35 eV and work of separation 0.32 J/m², with a bare ionisation energy of 5.25 eV for CaCO₃ and Ca–As nearest across (its joined cell's furthest atom, of O, moved 1.04 Å; less sure, for a field in a slab and a rearranged bare slab)"], "bonding": "shortest distance across 1.50 Å (O–B, the film's atom first); contacts within 1.17 times their covalent radii and 0.7 Å of both atoms' shortest: O–B 3.7 per nm² at 1.50–1.57 Å, Ca–As 6.2 per nm² at 3.04–3.40 Å", "structure": {"cell_A": [[0.0, 4.78, 0.0], [-16.901, 0.0, 0.0], [0.0, 0.0, 57.6]], "symbols": "B As B As B As B As B As B As B As B As B As B As B As B As B As B As B As B As B As B As B As B As B As B As B As B As B As B As B As B As B As B As B As B As B As B As B As B As B As B As B As B As B As B As B As B As B As B As B As B As B As B As B As B As B As B As B As B As B As B As B As B As B As B As B As B As B As B As B As B As B As B As C O O O Ca Ca C O O O C O O O Ca Ca C O O O C O O O Ca Ca C O O O C O O O Ca Ca C O O O C O O O Ca Ca C O O O C O O O Ca Ca C O O O C O O O Ca Ca O O C O C O O O Ca Ca C O O O C O O O Ca Ca C O O O C O O O Ca Ca C O O O C O O O Ca Ca C O O O C O O O Ca Ca C O O O C O O O Ca Ca C O O O C O O O Ca Ca O O C O", "substrate_atoms": 140, "positions_from_the_learned_potential_A": [[-11.83, 2.12, 7.53], [-13.52, 1.12, 7.0], [-13.52, 4.78, 8.83], [-11.83, 3.61, 8.84], [-11.83, 2.38, 10.55], [-13.52, 1.19, 10.53], [-13.52, 0.0, 12.22], [-11.83, 3.59, 12.22], [-11.83, 2.39, 13.91], [-13.52, 1.2, 13.91], [-13.52, 0.0, 15.6], [-11.83, 3.59, 15.6], [-11.83, 2.39, 17.29], [-13.52, 1.2, 17.29], [-13.52, 4.78, 18.98], [-11.83, 3.59, 18.98], [-11.83, 2.39, 20.67], [-13.52, 1.2, 20.67], [-13.52, 0.0, 22.36], [-11.83, 3.59, 22.36], [-11.83, 2.39, 24.05], [-13.52, 1.2, 24.05], [-13.51, 0.0, 25.75], [-11.83, 3.58, 25.75], [-11.78, 2.42, 27.49], [-13.49, 1.24, 27.46], [-13.48, 4.53, 28.8], [-11.75, 3.59, 29.29], [-8.45, 2.12, 7.53], [-10.14, 1.12, 7.0], [-10.14, 4.78, 8.83], [-8.45, 3.61, 8.84], [-8.45, 2.38, 10.55], [-10.14, 1.19, 10.53], [-10.14, 0.0, 12.22], [-8.45, 3.59, 12.22], [-8.45, 2.39, 13.91], [-10.14, 1.2, 13.91], [-10.14, 0.0, 15.6], [-8.45, 3.59, 15.6], [-8.45, 2.39, 17.29], [-10.14, 1.2, 17.29], [-10.14, 4.78, 18.98], [-8.45, 3.59, 18.98], [-8.45, 2.39, 20.67], [-10.14, 1.2, 20.67], [-10.14, 0.0, 22.36], [-8.45, 3.59, 22.36], [-8.45, 2.39, 24.05], [-10.14, 1.2, 24.05], [-10.15, 4.77, 25.72], [-8.45, 3.59, 25.69], [-8.44, 2.34, 27.29], [-10.12, 1.19, 27.38], [-9.95, 4.72, 29.02], [-8.42, 3.4, 28.96], [-5.07, 2.12, 7.53], [-6.76, 1.12, 7.0], [-6.76, 4.78, 8.83], [-5.07, 3.61, 8.84], [-5.07, 2.38, 10.55], [-6.76, 1.19, 10.53], [-6.76, 0.0, 12.22], [-5.07, 3.59, 12.22], [-5.07, 2.39, 13.91], [-6.76, 1.2, 13.91], [-6.76, 0.0, 15.6], [-5.07, 3.59, 15.6], [-5.07, 2.39, 17.29], [-6.76, 1.2, 17.29], [-6.76, 4.78, 18.98], [-5.07, 3.59, 18.98], [-5.07, 2.39, 20.67], [-6.76, 1.2, 20.67], [-6.76, 0.0, 22.36], [-5.07, 3.59, 22.36], [-5.07, 2.39, 24.05], [-6.76, 1.2, 24.05], [-6.75, 4.77, 25.72], [-5.07, 3.58, 25.75], [-5.11, 2.4, 27.48], [-6.77, 1.2, 27.38], [-6.89, 4.73, 29.01], [-5.12, 3.59, 29.26], [-1.69, 2.12, 7.53], [-3.38, 1.12, 7.0], [-3.38, 4.78, 8.83], [-1.69, 3.61, 8.84], [-1.69, 2.38, 10.55], [-3.38, 1.19, 10.53], [-3.38, 0.0, 12.22], [-1.69, 3.59, 12.22], [-1.69, 2.39, 13.91], [-3.38, 1.2, 13.91], [-3.38, 0.0, 15.6], [-1.69, 3.59, 15.6], [-1.69, 2.39, 17.29], [-3.38, 1.2, 17.29], [-3.38, 4.78, 18.98], [-1.69, 3.59, 18.98], [-1.69, 2.39, 20.67], [-3.38, 1.2, 20.67], [-3.38, 0.0, 22.36], [-1.69, 3.59, 22.36], [-1.69, 2.39, 24.05], [-3.38, 1.2, 24.05], [-3.39, 4.78, 25.73], [-1.7, 3.58, 25.74], [-1.69, 2.37, 27.42], [-3.4, 1.23, 27.44], [-3.41, 4.53, 28.79], [-1.74, 3.49, 29.17], [-15.21, 2.12, 7.53], [-0.0, 1.12, 7.0], [-0.0, 4.78, 8.83], [-15.21, 3.61, 8.84], [-15.21, 2.38, 10.55], [-16.9, 1.19, 10.53], [0.0, 0.0, 12.22], [-15.21, 3.59, 12.22], [-15.21, 2.39, 13.91], [0.0, 1.2, 13.91], [0.0, 0.0, 15.6], [-15.21, 3.59, 15.6], [-15.21, 2.39, 17.29], [0.0, 1.2, 17.29], [0.0, 4.78, 18.98], [-15.21, 3.59, 18.98], [-15.21, 2.39, 20.67], [0.0, 1.2, 20.67], [0.0, 0.0, 22.36], [-15.21, 3.59, 22.36], [-15.21, 2.39, 24.05], [0.0, 1.2, 24.05], [-0.0, 4.78, 25.75], [-15.21, 3.58, 25.75], [-15.23, 2.38, 27.46], [-0.01, 1.19, 27.44], [-0.04, 4.72, 29.09], [-15.19, 3.55, 29.16], [-9.29, 3.85, 50.55], [-10.57, 3.89, 50.57], [-8.59, 0.14, 50.6], [-8.68, 2.73, 50.36], [-10.46, 1.43, 49.62], [-6.87, 3.83, 49.4], [-7.87, 1.53, 47.86], [-13.31, 3.23, 48.42], [-6.77, 0.9, 48.1], [-12.09, 0.31, 48.18], [-12.18, 3.81, 48.18], [-8.99, 0.93, 47.85], [-11.17, 3.07, 47.9], [-7.8, 2.79, 47.63], [-13.49, 1.56, 46.65], [-9.45, 3.9, 46.51], [-10.78, 1.52, 45.08], [-13.9, 4.57, 45.06], [-11.88, 2.17, 45.09], [-6.56, 2.63, 45.08], [-6.55, 3.91, 45.08], [-9.68, 2.18, 45.06], [-7.66, 4.56, 45.09], [-10.79, 0.24, 45.08], [-12.19, 3.92, 43.62], [-7.96, 1.53, 43.62], [-9.37, 3.93, 42.16], [-14.7, 0.89, 42.16], [-8.27, 3.29, 42.14], [-13.59, 2.83, 42.15], [-13.6, 1.54, 42.16], [-10.48, 3.28, 42.16], [-12.5, 0.9, 42.14], [-9.36, 0.44, 42.15], [-6.56, 3.92, 40.69], [-10.78, 1.53, 40.69], [-12.19, 3.91, 39.24], [-6.86, 2.18, 39.21], [-13.29, 4.56, 39.24], [-7.97, 0.24, 39.23], [-7.96, 1.52, 39.24], [-11.09, 4.57, 39.21], [-9.07, 2.17, 39.24], [-12.2, 2.63, 39.23], [-13.59, 1.53, 37.77], [-9.37, 3.92, 37.77], [-10.94, 1.48, 36.21], [-7.69, 3.22, 36.29], [-9.89, 0.73, 36.13], [-6.71, 0.42, 36.36], [-6.61, 3.93, 36.31], [-12.09, 1.01, 35.89], [-13.88, 3.46, 36.45], [-10.87, 2.71, 36.56], [-8.09, 1.5, 34.84], [-12.18, 3.7, 34.87], [-13.67, 1.46, 33.48], [-8.36, 4.31, 33.43], [-14.68, 2.07, 33.95], [-9.92, 2.77, 33.9], [-9.59, 3.93, 33.42], [-12.77, 2.23, 32.94], [-10.54, 4.65, 32.96], [-13.54, 0.2, 33.51], [-14.86, 3.6, 32.21], [-10.85, 1.9, 31.89], [-9.57, 0.77, 30.26], [-8.43, 1.91, 31.74], [-8.4, 1.18, 30.72], [-7.23, 0.7, 30.34], [-0.84, 3.85, 50.55], [-2.12, 3.89, 50.57], [-0.14, 0.14, 50.6], [-0.23, 2.73, 50.36], [-2.01, 1.43, 49.62], [-15.32, 3.83, 49.4], [-16.32, 1.53, 47.86], [-4.86, 3.23, 48.42], [-15.22, 0.9, 48.1], [-3.63, 0.31, 48.18], [-3.73, 3.81, 48.18], [-0.54, 0.93, 47.85], [-2.72, 3.07, 47.9], [-16.25, 2.79, 47.63], [-5.03, 1.56, 46.65], [-1.0, 3.9, 46.51], [-2.33, 1.52, 45.08], [-5.45, 4.57, 45.06], [-3.43, 2.17, 45.09], [-15.01, 2.63, 45.08], [-15.01, 3.91, 45.08], [-1.23, 2.18, 45.06], [-16.11, 4.56, 45.09], [-2.34, 0.24, 45.08], [-3.73, 3.92, 43.62], [-16.41, 1.53, 43.62], [-0.92, 3.93, 42.16], [-6.25, 0.89, 42.16], [-16.72, 3.29, 42.14], [-5.14, 2.83, 42.15], [-5.15, 1.54, 42.16], [-2.03, 3.28, 42.16], [-4.05, 0.9, 42.14], [-0.91, 0.44, 42.15], [-15.01, 3.92, 40.69], [-2.33, 1.53, 40.69], [-3.74, 3.91, 39.24], [-15.31, 2.18, 39.21], [-4.84, 4.56, 39.24], [-16.42, 0.24, 39.23], [-16.41, 1.52, 39.24], [-2.64, 4.57, 39.21], [-0.61, 2.17, 39.24], [-3.75, 2.63, 39.23], [-5.14, 1.53, 37.77], [-0.92, 3.92, 37.77], [-2.56, 1.45, 36.19], [-16.1, 3.21, 36.4], [-1.51, 0.7, 36.15], [-15.21, 0.45, 36.45], [-15.06, 3.96, 36.42], [-3.7, 0.98, 35.82], [-5.46, 3.36, 36.3], [-2.49, 2.68, 36.54], [-16.63, 1.54, 34.94], [-3.73, 3.66, 34.73], [-5.17, 1.36, 33.21], [-16.81, 4.42, 33.53], [-6.24, 1.98, 33.56], [-1.45, 2.83, 33.91], [-1.1, 3.98, 33.42], [-4.16, 2.08, 32.88], [-2.04, 4.64, 32.81], [-5.14, 0.08, 33.18], [-6.64, 3.58, 31.99], [-2.16, 1.89, 31.77], [-0.26, 0.75, 30.33], [-16.74, 2.26, 31.84], [-16.26, 1.32, 31.13], [-15.09, 0.92, 31.21]], "relaxed_positions_A": [[-11.83, 2.12, 7.53], [-13.52, 1.12, 7.0], [-13.52, 4.78, 8.83], [-11.83, 3.61, 8.84], [-11.83, 2.38, 10.55], [-13.52, 1.19, 10.53], [-13.52, 0.0, 12.22], [-11.83, 3.59, 12.22], [-11.83, 2.39, 13.91], [-13.52, 1.2, 13.91], [-13.52, 0.0, 15.6], [-11.83, 3.59, 15.6], [-11.83, 2.39, 17.29], [-13.52, 1.2, 17.29], [-13.52, 4.78, 18.98], [-11.83, 3.59, 18.98], [-11.83, 2.39, 20.67], [-13.52, 1.2, 20.67], [-13.52, 0.0, 22.36], [-11.83, 3.59, 22.36], [-11.83, 2.39, 24.05], [-13.52, 1.2, 24.05], [-13.51, -0.01, 25.74], [-11.83, 3.58, 25.76], [-11.79, 2.41, 27.48], [-13.5, 1.23, 27.46], [-13.48, 4.52, 28.8], [-11.74, 3.59, 29.32], [-8.45, 2.12, 7.53], [-10.14, 1.12, 7.0], [-10.14, 4.78, 8.83], [-8.45, 3.61, 8.84], [-8.45, 2.38, 10.55], [-10.14, 1.19, 10.53], [-10.14, 0.0, 12.22], [-8.45, 3.59, 12.22], [-8.45, 2.39, 13.91], [-10.14, 1.2, 13.91], [-10.14, 0.0, 15.6], [-8.45, 3.59, 15.6], [-8.45, 2.39, 17.29], [-10.14, 1.2, 17.29], [-10.14, 4.78, 18.98], [-8.45, 3.59, 18.98], [-8.45, 2.39, 20.67], [-10.14, 1.2, 20.67], [-10.14, 0.0, 22.36], [-8.45, 3.59, 22.36], [-8.45, 2.39, 24.05], [-10.14, 1.2, 24.05], [-10.15, 4.77, 25.72], [-8.45, 3.59, 25.71], [-8.44, 2.35, 27.31], [-10.12, 1.18, 27.4], [-9.95, 4.72, 29.03], [-8.41, 3.4, 29.02], [-5.07, 2.12, 7.53], [-6.76, 1.12, 7.0], [-6.76, 4.78, 8.83], [-5.07, 3.61, 8.84], [-5.07, 2.38, 10.55], [-6.76, 1.19, 10.53], [-6.76, 0.0, 12.22], [-5.07, 3.59, 12.22], [-5.07, 2.39, 13.91], [-6.76, 1.2, 13.91], [-6.76, 0.0, 15.6], [-5.07, 3.59, 15.6], [-5.07, 2.39, 17.29], [-6.76, 1.2, 17.29], [-6.76, 4.78, 18.98], [-5.07, 3.59, 18.98], [-5.07, 2.39, 20.67], [-6.76, 1.2, 20.67], [-6.76, 0.0, 22.36], [-5.07, 3.59, 22.36], [-5.07, 2.39, 24.05], [-6.76, 1.2, 24.05], [-6.75, 4.77, 25.73], [-5.07, 3.58, 25.75], [-5.1, 2.41, 27.46], [-6.77, 1.19, 27.4], [-6.88, 4.74, 29.03], [-5.12, 3.59, 29.28], [-1.69, 2.12, 7.53], [-3.38, 1.12, 7.0], [-3.38, 4.78, 8.83], [-1.69, 3.61, 8.84], [-1.69, 2.38, 10.55], [-3.38, 1.19, 10.53], [-3.38, 0.0, 12.22], [-1.69, 3.59, 12.22], [-1.69, 2.39, 13.91], [-3.38, 1.2, 13.91], [-3.38, 0.0, 15.6], [-1.69, 3.59, 15.6], [-1.69, 2.39, 17.29], [-3.38, 1.2, 17.29], [-3.38, 4.78, 18.98], [-1.69, 3.59, 18.98], [-1.69, 2.39, 20.67], [-3.38, 1.2, 20.67], [-3.38, 0.0, 22.36], [-1.69, 3.59, 22.36], [-1.69, 2.39, 24.05], [-3.38, 1.2, 24.05], [-3.39, 4.77, 25.72], [-1.69, 3.59, 25.74], [-1.7, 2.38, 27.41], [-3.4, 1.23, 27.43], [-3.41, 4.53, 28.78], [-1.73, 3.49, 29.2], [-15.21, 2.12, 7.53], [-0.0, 1.12, 7.0], [-0.0, 4.78, 8.83], [-15.21, 3.61, 8.84], [-15.21, 2.38, 10.55], [-16.9, 1.19, 10.53], [0.0, 0.0, 12.22], [-15.21, 3.59, 12.22], [-15.21, 2.39, 13.91], [0.0, 1.2, 13.91], [0.0, 0.0, 15.6], [-15.21, 3.59, 15.6], [-15.21, 2.39, 17.29], [0.0, 1.2, 17.29], [0.0, 4.78, 18.98], [-15.21, 3.59, 18.98], [-15.21, 2.39, 20.67], [0.0, 1.2, 20.67], [0.0, 0.0, 22.36], [-15.21, 3.59, 22.36], [-15.21, 2.39, 24.05], [0.0, 1.2, 24.05], [-0.0, 4.78, 25.75], [-15.21, 3.58, 25.76], [-15.22, 2.38, 27.46], [-0.01, 1.18, 27.44], [-0.02, 4.72, 29.1], [-15.19, 3.53, 29.2], [-9.33, 3.8, 50.51], [-10.61, 3.83, 50.53], [-8.63, 0.09, 50.56], [-8.71, 2.67, 50.32], [-10.49, 1.37, 49.58], [-6.91, 3.77, 49.36], [-7.9, 1.48, 47.82], [-13.35, 3.18, 48.38], [-6.81, 0.84, 48.06], [-12.12, 0.25, 48.14], [-12.21, 3.75, 48.14], [-9.03, 0.87, 47.81], [-11.2, 3.01, 47.86], [-7.83, 2.73, 47.59], [-13.52, 1.51, 46.61], [-9.49, 3.84, 46.47], [-10.82, 1.47, 45.04], [-13.94, 4.51, 45.02], [-11.92, 2.11, 45.05], [-6.6, 2.57, 45.04], [-6.59, 3.86, 45.04], [-9.71, 2.12, 45.02], [-7.69, 4.5, 45.05], [-10.82, 0.18, 45.04], [-12.22, 3.86, 43.57], [-8.0, 1.47, 43.57], [-9.41, 3.88, 42.12], [-14.74, 0.83, 42.12], [-8.31, 3.23, 42.1], [-13.62, 2.77, 42.11], [-13.63, 1.49, 42.12], [-10.51, 3.22, 42.12], [-12.53, 0.84, 42.1], [-9.4, 0.38, 42.11], [-6.59, 3.86, 40.65], [-10.82, 1.47, 40.65], [-12.22, 3.86, 39.19], [-6.9, 2.12, 39.17], [-13.33, 4.5, 39.2], [-8.01, 0.18, 39.19], [-8.0, 1.47, 39.19], [-11.12, 4.51, 39.17], [-9.1, 2.11, 39.2], [-12.23, 2.57, 39.19], [-13.63, 1.47, 37.73], [-9.4, 3.86, 37.73], [-10.97, 1.43, 36.19], [-7.72, 3.14, 36.28], [-9.92, 0.71, 36.13], [-6.78, 0.37, 36.35], [-6.66, 3.88, 36.31], [-12.12, 0.95, 35.85], [-13.9, 3.44, 36.49], [-10.93, 2.65, 36.57], [-8.13, 1.45, 34.78], [-12.24, 3.62, 34.85], [-13.68, 1.4, 33.5], [-8.4, 4.2, 33.46], [-14.65, 2.03, 34.03], [-9.99, 2.7, 33.93], [-9.64, 3.86, 33.46], [-12.8, 2.16, 32.91], [-10.57, 4.61, 33.01], [-13.58, 0.14, 33.52], [-14.89, 3.53, 32.23], [-10.87, 1.85, 31.89], [-9.57, 0.78, 30.26], [-8.45, 1.83, 31.82], [-8.4, 1.14, 30.77], [-7.21, 0.73, 30.36], [-0.88, 3.8, 50.51], [-2.16, 3.83, 50.53], [-0.18, 0.09, 50.56], [-0.26, 2.67, 50.32], [-2.04, 1.37, 49.58], [-15.36, 3.77, 49.36], [-16.35, 1.48, 47.82], [-4.9, 3.18, 48.38], [-15.26, 0.84, 48.06], [-3.67, 0.25, 48.14], [-3.76, 3.75, 48.14], [-0.57, 0.87, 47.81], [-2.75, 3.01, 47.86], [-16.28, 2.73, 47.59], [-5.07, 1.51, 46.61], [-1.04, 3.84, 46.47], [-2.36, 1.47, 45.04], [-5.49, 4.51, 45.02], [-3.47, 2.11, 45.05], [-15.05, 2.57, 45.04], [-15.04, 3.86, 45.04], [-1.26, 2.12, 45.02], [-16.14, 4.5, 45.05], [-2.37, 0.18, 45.04], [-3.77, 3.86, 43.57], [-16.45, 1.47, 43.57], [-0.96, 3.88, 42.12], [-6.29, 0.83, 42.12], [-16.76, 3.23, 42.1], [-5.17, 2.77, 42.11], [-5.18, 1.49, 42.12], [-2.06, 3.22, 42.12], [-4.08, 0.84, 42.1], [-0.95, 0.38, 42.11], [-15.04, 3.86, 40.65], [-2.37, 1.47, 40.65], [-3.77, 3.86, 39.19], [-15.35, 2.12, 39.17], [-4.88, 4.5, 39.2], [-16.46, 0.18, 39.19], [-16.45, 1.47, 39.19], [-2.67, 4.51, 39.17], [-0.65, 2.11, 39.2], [-3.78, 2.57, 39.19], [-5.18, 1.47, 37.73], [-0.95, 3.86, 37.73], [-2.6, 1.42, 36.17], [-16.11, 3.11, 36.41], [-1.53, 0.7, 36.16], [-15.3, 0.39, 36.45], [-15.1, 3.91, 36.44], [-3.72, 0.92, 35.79], [-5.49, 3.33, 36.31], [-2.56, 2.64, 36.53], [-16.66, 1.5, 34.89], [-3.8, 3.6, 34.68], [-5.19, 1.31, 33.2], [-16.82, 4.3, 33.6], [-6.23, 1.97, 33.59], [-1.53, 2.77, 33.94], [-1.13, 3.92, 33.48], [-4.16, 1.99, 32.85], [-2.04, 4.63, 32.91], [-5.21, 0.03, 33.16], [-6.69, 3.51, 31.95], [-2.16, 1.82, 31.76], [-0.26, 0.75, 30.35], [-16.76, 2.15, 31.96], [-16.27, 1.26, 31.19], [-15.09, 0.88, 31.28]], "largest_force_eV_per_A": 0.164}, "notes_on_the_results": {"warnings": ["In the slab of CaCO₃, the elements' potentials have shifted from the bulk's by amounts that differ by 0.26 eV, and their mean places its edges.", "CaCO₃'s bare levels, and so the dipole, are those of its partly filled plane, and may be far from a real surface's. So may the line-up, where the crystals hardly bond.", "The joined cell has rearranged, moving an atom of O in CaCO₃ by 1.8 Å, and another search could end elsewhere."]}, "run_times": ["structure search with the learned potential PET-MAD and D3 (280 atoms): 1,020 s on 16 vCPUs (AMD EPYC).", "r²SCAN+rVV10 potentials and edges of a bulk crystal in our DFT code, 2 runs (2 to 10 atoms): 4 to 12 s each on 16 vCPUs (AMD EPYC, Intel Xeon).", "HSE06 band edges of a bulk crystal in our DFT code, 2 runs (2 to 10 atoms): 6 to 8 s each on 16 vCPUs (AMD EPYC, Intel Xeon).", "r²SCAN+rVV10 relaxation of a slab in our DFT code, 6 runs (140 to 280 atoms): 215 to 4,023 s each on 16 vCPUs (Intel Xeon).", "r²SCAN+rVV10 single point of a slab in our DFT code, 5 runs (140 to 280 atoms): 112 to 902 s each on 16 vCPUs (Intel Xeon)."]}